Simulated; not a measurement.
{"formula": "LaHfO2N", "space_group": "I2_12_12_1", "property": "orbital make-up of the electronic states", "method": {"name": "r²SCAN, with Löwdin's projections of the states", "program": "our DFT code", "known_error": "In our tests on 61 crystals, our DFT code and VASP agreed within 0.05 eV on a centre and 1 point on a share nine times in ten, but another choice of orbitals often changes a share by 10 to 60% of itself, and typically moves a centre by 0.1 eV, or by 0.3 for an early metal's d and 0.7 for a metal's p."}, "notes": ["Our DFT code projects the states on free atoms' orbitals, made orthogonal by Löwdin's method, and our own script averages over energy, so counts and shares are approximate.", "A shell's centre is the mean energy of the middle 80% of its filled states, over all its element's atoms, and its marks are the means around their 10% and 90% points. Its count includes its share of the bonds, so a formally empty shell has one too.", "What a shell has below the lowest energy that is counted, as in the 2s bands of N, O and F, is left out, so its count can be short.", "Energies are from the valence-band top, and states are counted down to −12 eV. A shell may have gaps between its marks, so its centre is a mean and needn't be a level. Weight in a distant band can pull a mark far out, and the centre too.", "The shares of the highest filled and the lowest empty state are means over any states that are degenerate with them. Those within 0.3 eV can differ, since a flatter band nearby can outweigh that state.", "The rest of the states lies in shells that aren't named, such as most elements' outer s, or in no orbital, as between the atoms. Most metals' empty p shells aren't projected on, so their neighbours' counts and shares take in part of that weight.", "The d shell of La is wide enough to take in part of the neighbours' states, so its weight in the filled states can be too high.", "The f shell of La is empty in the free atom, so its count is mixed in from other states, and its weight in the filled states depends much on the projection.", "r²SCAN puts the empty f levels of La too low, so their share of the lowest empty states can be too high.", "These states are calculated without spin–orbit coupling, which would split Hf 5d.", "The remaining notes are on the crystal's structure and ground state.", "The gap in r²SCAN is typically 20 to 30% too narrow, by our tests."], "values": {"filled_shells": {"La 5d": {"electrons_per_atom": 1.2, "centre_eV": -2.92, "lower_mark_eV": -4.6, "upper_mark_eV": -0.9}, "La 4f": {"electrons_per_atom": 0.2, "centre_eV": -1.9, "lower_mark_eV": -3.9, "upper_mark_eV": -0.5}, "Hf 5d": {"electrons_per_atom": 1.8, "centre_eV": -3.3, "lower_mark_eV": -4.8, "upper_mark_eV": -1.1}, "O 2p": {"electrons_per_atom": 4.9, "centre_eV": -3.26, "lower_mark_eV": -4.7, "upper_mark_eV": -1.5}, "N 2p": {"electrons_per_atom": 4.1, "centre_eV": -1.44, "lower_mark_eV": -3.4, "upper_mark_eV": -0.5}}, "shares_within_0.3_eV_of_the_valence_band_top_percent": {"N 2p": 70, "O 2p": 11, "La 5d": 10, "La 4f": 3, "Hf 5d": 3, "the rest": 3}, "shares_within_0.3_eV_of_the_conduction_band_bottom_percent": {"Hf 5d": 59, "La 5d": 23, "La 4f": 14, "O 2p": 2, "N 2p": 1, "the rest": 2}, "shares_of_the_highest_filled_state_percent": {"N 2p": 69, "O 2p": 14, "La 5d": 11, "La 4f": 2, "Hf 5d": 1, "the rest": 3}, "shares_of_the_lowest_empty_state_percent": {"Hf 5d": 63, "La 5d": 33, "O 2p": 1, "the rest": 2}}, "structure": {"cell": {"a": 5.856, "b": 5.864, "c": 8.102}, "sites": [["La", "4a", 0.2302, 0, 0.25], ["Hf", "4b", 0.25, 0.5156, 0], ["O", "4a", 0.6464, 0, 0.25], ["O", "4c", 0, 0.25, 0.055], ["N", "4c", 0, 0.25, 0.4389]], "relaxed_in": "r²SCAN", "starting_structure": "a guess, made by putting other elements into another crystal's structure, and relaxing or resizing it with learned potentials"}, "ground_state": {"method": "r²SCAN", "program": "our DFT code", "energy_above_hull_meV_per_atom": 4, "magnetic_order": "none"}, "run_times": {"this_property": ["Our DFT code, r²SCAN single point with density of states (10 atoms, 6×6×6 k-mesh, 14×14×14 k-mesh for the density of states): 45 s on 16 vCPUs (AMD EPYC)."]}}